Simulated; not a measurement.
{"formula": "BeS", "space_group": "R3m", "property": "lattice thermal conductivity", "of": {"temperature_K": 300}, "method": {"name": "the phonons' Boltzmann equation with three-phonon, four-phonon and isotope scattering, and wave-like tunnelling between branches, on forces from r²SCAN", "program": "The DFT code, phono3py 4.13 and FourPhonon 1.3, with our own scripts for the force constants", "known_error": "In our test of r²SCAN near 300 K on 44 crystals that are bonded in three dimensions, it lay typically 13% above single crystals' measured values and 50% above polycrystals', and one in ten was off by a factor of 2."}, "notes": ["The conductivity is a mean over directions, for the perfect lattice as it is at 0 K, whether or not that survives to this temperature.", "The force constants were fitted to the forces in 48 randomly displaced supercells, with Born charges found by perturbation theory with r²SCAN.", "The strongest bonds set the cubic forces' share, which says little of a loosely held atom.", "The carriers' medians are weighted by the heat that each mode carries, and that of the free path needn't be the product of the other two. These medians follow whichever modes still carry the heat, so more scattering can raise them.", "Branches are counted from the lowest at each wavevector.", "The phonons' mesh has 147 wavevectors, and a listed mode's share of the heat is that of all its equivalent wavevectors together. The modes nearest Γ also stand for the longer waves that the mesh misses, so their shares, and those of the lowest frequencies, depend on the mesh.", "Tunnelling between branches is in the conductivity, and is left out of the shares of the heat and of the medians.", "Wavevectors q are in the reciprocal axes of the conventional cell.", "The remaining notes are on the crystal's structure and ground state.", "The gap in r²SCAN is typically 20 to 30% too narrow, by our tests."], "caution": "Some of these results are doubtful; see the notes after them.", "structure": {"cell": {"a": 3.442, "c": 168.762}, "sites": [["Be", "3a", 0, 0, 0], ["Be", "3a", 0, 0, 0.0334], ["Be", "3a", 0, 0, 0.0668], ["Be", "3a", 0, 0, 0.1168], ["Be", "3a", 0, 0, 0.1668], ["Be", "3a", 0, 0, 0.2167], ["Be", "3a", 0, 0, 0.2667], ["Be", "3a", 0, 0, 0.3167], ["Be", "3a", 0, 0, 0.3834], ["Be", "3a", 0, 0, 0.4335], ["Be", "3a", 0, 0, 0.4834], ["Be", "3a", 0, 0, 0.5334], ["Be", "3a", 0, 0, 0.5834], ["Be", "3a", 0, 0, 0.6334], ["Be", "3a", 0, 0, 0.6834], ["Be", "3a", 0, 0, 0.7501], ["Be", "3a", 0, 0, 0.8001], ["Be", "3a", 0, 0, 0.8501], ["Be", "3a", 0, 0, 0.9001], ["Be", "3a", 0, 0, 0.95], ["S", "3a", 0, 0, 0.0125], ["S", "3a", 0, 0, 0.0459], ["S", "3a", 0, 0, 0.0793], ["S", "3a", 0, 0, 0.1293], ["S", "3a", 0, 0, 0.1793], ["S", "3a", 0, 0, 0.2292], ["S", "3a", 0, 0, 0.2792], ["S", "3a", 0, 0, 0.3292], ["S", "3a", 0, 0, 0.396], ["S", "3a", 0, 0, 0.446], ["S", "3a", 0, 0, 0.4959], ["S", "3a", 0, 0, 0.5459], ["S", "3a", 0, 0, 0.5959], ["S", "3a", 0, 0, 0.6458], ["S", "3a", 0, 0, 0.6959], ["S", "3a", 0, 0, 0.7626], ["S", "3a", 0, 0, 0.8126], ["S", "3a", 0, 0, 0.8626], ["S", "3a", 0, 0, 0.9125], ["S", "3a", 0, 0, 0.9625]], "relaxed_in": "r²SCAN", "starting_structure": "a guess, made by putting other elements into another crystal's structure, and relaxing or resizing it with learned potentials"}, "values": {"conductivity_W_per_m_K": 120, "conductivity_by_axis_W_per_m_K": null, "isotopically_pure_conductivity_W_per_m_K": 130, "conductivity_in_100_nm_grains_W_per_m_K": 45, "frequency_below_which_heat_is_carried_in_100_nm_grains_cm-1": {"50%": 205, "90%": 286}, "percent_of_heat_by_the_lowest_three_branches_in_100_nm_grains": 9, "lattice_thermal_diffusivity_mm2_per_s": 57, "isochoric_heat_capacity_MJ_per_m3_K": 2.08, "heat_carriers": {"median_free_path_nm": 190, "median_speed_km_per_s": 4.8, "median_lifetime_ps": 36, "percent_of_heat_capacity_that_carries_half_the_heat": 3.0}, "frequency_below_which_heat_is_carried_cm-1": {"50%": 145, "90%": 258}, "percent_of_heat_by_frequency_cm-1": {"0 to 50": 13, "50 to 100": 17, "100 to 150": 25, "150 to 200": 16, "200 to 250": 18, "250 to 300": 8, "over 300": 3}, "percent_of_heat_by_branch": {"1": 7, "2": 4, "3": 5, "4": 6, "5": 4, "6": 6, "7 to 120": 69}, "modes_that_carry_the_most_heat": [{"branch": 6, "at": "q = (0, 0, 1)", "equivalent_wavevectors": 2, "frequency_cm-1": 38, "speed_km_per_s": 9.5, "lifetime_ps": 480, "percent_of_heat": 3.9}, {"branch": 17, "at": "q = (1/7, 0, 0)", "equivalent_wavevectors": 6, "frequency_cm-1": 144, "speed_km_per_s": 8.1, "lifetime_ps": 50, "percent_of_heat": 3.1}, {"branch": 17, "at": "q = (0, 1/7, 1)", "equivalent_wavevectors": 6, "frequency_cm-1": 142, "speed_km_per_s": 8.1, "lifetime_ps": 50, "percent_of_heat": 2.9}, {"branch": 1, "at": "q = (1/7, 0, 1)", "equivalent_wavevectors": 6, "frequency_cm-1": 78, "speed_km_per_s": 4.6, "lifetime_ps": 84, "percent_of_heat": 1.7}, {"branch": 1, "at": "q = (1/7, 0, 0)", "equivalent_wavevectors": 6, "frequency_cm-1": 79, "speed_km_per_s": 4.8, "lifetime_ps": 73, "percent_of_heat": 1.7}, {"branch": 5, "at": "q = (0, 0, 1)", "equivalent_wavevectors": 2, "frequency_cm-1": 20, "speed_km_per_s": 5.0, "lifetime_ps": 710, "percent_of_heat": 1.7}, {"branch": 4, "at": "q = (0, 0, 1)", "equivalent_wavevectors": 2, "frequency_cm-1": 20, "speed_km_per_s": 5.0, "lifetime_ps": 710, "percent_of_heat": 1.7}, {"branch": 3, "at": "q = (0, 1/7, 1)", "equivalent_wavevectors": 6, "frequency_cm-1": 83, "speed_km_per_s": 5.0, "lifetime_ps": 60, "percent_of_heat": 1.5}], "heat_capacity_weighted_anharmonic_linewidth_percent_of_frequency": 0.31, "cubic_forces_at_classical_thermal_displacements_percent_of_harmonic": 15, "four_phonon_percent_of_heat_carrying_phonons_scattering": 5, "tunnelling_percent_of_conductivity": 2}, "ground_state": {"method": "r²SCAN", "program": "dft", "energy_above_hull_meV_per_atom": 0, "magnetic_order": "none"}, "notes_on_the_results": {"notes": ["The values by direction aren't settled, since the mesh of phonons is too coarse for them.", "The conductivity would be 6% higher without four-phonon scattering, and 4% lower in the relaxation-time approximation.", "Our own correction for the longest sound waves, which phono3py's mesh samples poorly, has taken 3% off the conductivity.", "The grains' walls are taken to scatter every phonon. The conductivity in grains includes 1.9 W/(m K) of tunnelling, which was calculated again with the walls' scattering added to the modes' widths.", "By the fitted force constants, the lowest optical mode at Γ is 30 cm⁻¹, moving the atoms mostly perpendicular to c, with 78% of its kinetic energy on S and 22% on Be; and the lowest mode of the waves that double the cell, at q = (0, 0, 3/2), is 15 cm⁻¹, moving the atoms mostly perpendicular to c, with 78% of its kinetic energy on S and 22% on Be. Under 40 cm⁻¹ the fit can be off by tens of cm⁻¹, and can hide a weak instability. A mode can be low because its atoms are heavy, so these shares needn't show which atom is held most loosely.", "In its harmonic spectrum, by frozen waves, a mode at Γ or on the zone's boundary is too soft, beside the calculation's noise, to be sure of its frequency or that it's real."]}, "run_times": {"this_property": ["Drawing of randomly displaced supercells: 6 s on 4 vCPUs (AMD EPYC).", "r²SCAN single point, 52 runs: from 16 s (120 atoms, 9 k-points) to 61 s (200 atoms, 6 k-points) on 16 vCPUs, summing to 28 min.", "r²SCAN DFPT permittivity and Born charges with their ground state (40 atoms, 49 k-points, further k-points of its own for the field's response): 2.1 min on 16 vCPUs (AMD EPYC).", "phono3py and FourPhonon, phonon Boltzmann transport with three-phonon scattering and randomly sampled four-phonon processes, after a fit of force constants to given forces (40 atoms, 147 three-phonon q-points): 16 min on 16 vCPUs (AMD EPYC).", "Together these used 12 vCPU-hours."]}}